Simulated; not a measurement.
{"formula": "La2CuGa10", "space_group": "I4/mmm", "property": "Bader charges", "method": {"name": "r²SCAN, with Bader's analysis of the density", "program": "our DFT code", "known_error": "In our tests on over 100 crystals, our DFT code's and VASP's mean charges of an element differed by 0.01 e in the median, and by about 0.3 e at most, in perchlorates, where our DFT code's match a calculation with all the electrons."}, "notes": ["Sites are numbered by element in the order of the structure's list, and are given only where an element's atoms differ by 0.05 e or more.", "A Bader charge is not an oxidation state: in a salt it's usually smaller, and in an alloy it also counts how the atoms share the space.", "Our own script averages the atoms' charges, and gives any maximum of the density on a bond between two like atoms of a non-metal or metalloid to those atoms.", "Electrons between the atoms, as in an electride, count as an atom's unless the density has a maximum there."], "values": {"mean_charges_e": {"La": 1.47, "Cu": -0.37, "Ga": -0.26}, "charges_of_unlike_sites_e": {"Ga1": -0.26, "Ga2": -0.43, "Ga3": -0.45, "Ga4": -0.07}, "mean_basin_volumes_Å3": {"La": 23.1, "Cu": 14.8, "Ga": 19.0}}, "structure": {"cell": {"a": 4.426, "c": 25.599}, "sites": [["La", "4e", 0, 0, 0.1452], ["Cu", "2a", 0, 0, 0], ["Ga", "4d", 0, 0.5, 0.25], ["Ga", "4e", 0, 0, 0.3027], ["Ga", "4e", 0, 0, 0.3982], ["Ga", "8g", 0, 0.5, 0.0496]], "relaxed_in": "r²SCAN", "starting_structure": "a guess, made by putting other elements into another crystal's structure, and relaxing or resizing it with learned potentials"}, "ground_state": {"method": "r²SCAN", "program": "our DFT code", "energy_above_hull_meV_per_atom": 0, "magnetic_order": "none"}, "run_times": {"this_property": ["Our DFT code, r²SCAN single point with Bader charges (13 atoms, 400 k-points): 41 s on 4 vCPUs (AMD EPYC)."]}}